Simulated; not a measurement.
{"formula": "TaSbF10", "space_group": "P-1", "property": "band gap", "method": {"name": "HSE06, without phonons or spin–orbit coupling, but for the values that name the coupling", "program": "dft", "known_error": "We have no test on such crystals, and in our tests on other compounds of early transition metals HSE06 was usually wider than the measured gap, mostly an edge of absorption, by 0.4 to 1.0 eV."}, "notes": ["The change that spin–orbit coupling makes to the gap is from HSE06 made self-consistent with it.", "Coordinates of k are in the reciprocal axes of the conventional cell."], "caution": "The crystal's structure or ground state is in some doubt; see the notes after the results.", "values": {"band_gap_eV": 7.43, "gap_type": "direct", "valence_top_at": "Γ", "conduction_bottom_at": "Γ", "least_direct_gap_eV": 7.43, "band_gap_with_spin_orbit_eV": 7.43, "least_direct_gap_with_spin_orbit_eV": 7.43}, "structure": {"cell": {"a": 5.563, "b": 7.283, "c": 9.018, "alpha": 86.27, "beta": 72.08, "gamma": 79.37}, "sites": [["Ta", "2i", 0.1703, 0.3708, 0.2168], ["Sb", "2i", 0.4792, 0.2258, 0.6756], ["F", "2i", 0.0158, 0.7821, 0.8334], ["F", "2i", 0.0785, 0.3318, 0.4304], ["F", "2i", 0.2181, 0.5311, 0.0445], ["F", "2i", 0.1726, 0.4281, 0.7135], ["F", "2i", 0.2182, 0.9443, 0.3483], ["F", "2i", 0.283, 0.0619, 0.6421], ["F", "2i", 0.3485, 0.5751, 0.2842], ["F", "2i", 0.3743, 0.1916, 0.8914], ["F", "2i", 0.4326, 0.6917, 0.5305], ["F", "2i", 0.4838, 0.2207, 0.166]], "relaxed_in": "r²SCAN+rVV10", "starting_structure": "a guess, made by putting other elements into another crystal's structure, and relaxing or resizing it with learned potentials"}, "ground_state": {"method": "r²SCAN+rVV10", "program": "dft", "energy_above_hull_meV_per_atom": 2, "band_gap_eV": 5.92, "band_gap_with_spin_orbit_eV": 5.92, "magnetic_order": "none"}, "notes_on_the_results": {"notes": ["The valence bands are as high at the zone-boundary point k = (0, 0, 0.5), to within 0.01 eV.", "The remaining notes are on the crystal's structure and ground state.", "The crystal's relaxation moved far from the starting structure."]}, "run_times": {"this_property": ["HSE06 single point with band energies, 2 runs (24 atoms): 20 s (12 k-points, bands at 1 k-point) and 30 s (18 k-points, bands at 6 k-points) on 16 vCPUs (AMD EPYC).", "HSE06+SOC single point with band energies (24 atoms, 12 k-points, bands at 1 k-point): 2.1 min on 32 vCPUs (AMD EPYC).", "Together these used 81 vCPU-minutes."]}}